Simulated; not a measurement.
{"material": "Fddd Sc₂Te₃(001) on Fm-3m K₂Te(110)", "family": "junctions of semiconductors and insulators", "design": {"substrate": "K2Te", "film": "Sc2Te3", "fit": 1}, "method": "One abrupt interface between two stoichiometric slabs in vacuum, at 0 K, with the film strained to the substrate. Indices are on the axes of each space group's standard setting. Each crystal was relaxed beforehand in r²SCAN+rVV10 in VASP. The learned potential PET-MAD ranked its faces and endings, and with D3 chose the arrangement, and but for magnetic metals and some other magnets set the film's thinning and inner displacements and each slab's far face, which DFT holds as they are. r²SCAN+rVV10 in our DFT code (PAW, 480 eV, dipole correction) relaxed up to 6 Å on each side of the interface, and the same atoms of each slab alone, for up to three pairs of endings. The values are those of the pair with the highest work of separation less the cost of its two cuts, which is the potential's less what the bare slabs gain in DFT. Band edges are those of the unstrained bulk crystals in HSE06, plus any spin–orbit shift from r²SCAN in VASP, lined up by the atoms' potentials in each slab's middle, and followed to the interface along any field there.", "check_against_measurements": {"summary": "The valence offsets were compared with published measurements on 103 pairs, whatever face was measured, and the conduction offsets on 40, many of them derived from measured gaps. They were 0.91 and 0.93 eV off (root mean square). Half of the valence offsets were within 0.38 eV, but 19 missed by over 1 eV, and the worst by 3.9 eV. Sorted afterwards, those with a face that is said to be made neutral by a partly filled plane, or with a warning of a field, did no better than predicting no change, and those with a gap of over 6 eV were about 1.2 eV off. The work and the dipole are unchecked. About a fifth of the library was added after this comparison: most of its magnets, ordered alloys and semimetals, every crystal of over 24 atoms, and those with Pr, Nd or a noble gas.", "properties": {"valence offset": {"bar": "missed, with a mean error in a change of 0.92 eV, against a bar of 0.35 and 1.76 for predicting no change", "least_change_taken_as_resolved": "0.95 eV"}, "conduction offset": {"bar": "missed, with a mean error in a change of 0.70 eV, against a bar of 0.35 and 1.42 for predicting no change", "least_change_taken_as_resolved": "0.95 eV"}}}, "known_limit": "Our DFT code often warns that a k-mesh, which is shifted off Γ, lacks the crystal's symmetry. For 107 bulk crystals with that warning, the HSE06 gaps were within 0.1 eV of VASP's. Its effect on the slabs is untested.", "warnings": ["Nothing tests how far the two crystals would react in time, or whether this interface could be grown. Other faces, endings or oxygen contents can give very different values."], "caution": "Some of these results are doubtful; see the notes after them.", "substrate": {"formula": "K2Te", "space_group": "Fm-3m", "lattice_lengths_A": [8.131, 8.131, 8.131], "face": "(110)", "cells_in_the_ending": 1, "outer_planes_before_relaxing": "K₂Te, K₂Te at 2.9 Å", "on_the_relaxed_bare_face": "each element's outermost atom lies at a depth of 0.0 Å for K and 0.1 Å for Te", "hse06_gap_eV": 2.78, "r2scan_rvv10_gap_without_spin_orbit_coupling_eV": 2.53, "spin_orbit_coupling_included": true, "bare_ionisation_energy_eV": 4.55, "bare_electron_affinity_eV": 1.77}, "film": {"formula": "Sc2Te3", "space_group": "Fddd", "lattice_lengths_A": [8.261, 11.688, 24.725], "face": "(001)", "cells_in_the_ending": 1, "outer_planes_before_relaxing": "ScTe₂, Sc₂Te₂ at 2.1 Å", "on_the_relaxed_bare_face": "each element's outermost atom lies at a depth of 0.0 Å for Te and 0.5 Å for Sc", "note": "The lattice lengths are the unstrained crystal's, and the bare levels the strained film's.", "hse06_gap_eV": 0.33, "r2scan_rvv10_gap_without_spin_orbit_coupling_eV": 0.25, "spin_orbit_coupling_included": true, "bare_ionisation_energy_eV": 4.69, "bare_electron_affinity_eV": 4.36}, "fit": "2 cells of Sc₂Te₃(001) on 2 of K₂Te(110), with [100] along [001], in 93.5 Å² and 122 atoms; the film is strained by −1.6% and −1.6% in the plane and +0.9% along its normal", "values": {"valence_offset_eV": 0.91, "conduction_offset_eV": -1.54, "work_of_separation_J_per_m2": 0.56, "shortest_distance_across_A": 2.83, "interface_dipole_eV": 1.05, "alignment": "straddling (type I), with the lower conduction edge in Sc₂Te₃ and the higher valence edge in Sc₂Te₃"}, "standard_errors": {}, "definitions": {"valence_offset_eV": "The film's valence edge less the substrate's.", "conduction_offset_eV": "The film's conduction edge less the substrate's.", "work_of_separation_J_per_m2": "The energy to part the interface into two relaxed slabs, with the film still strained.", "shortest_distance_across_A": "The shortest distance between an atom of the substrate and one of the film.", "interface_dipole_eV": "How far joining raises the film's levels against the substrate's, from where a common vacuum level puts them."}, "search": ["the learned potential PET-MAD, with D3's dispersion, relaxed 32 placings, and has a work of separation of 0.59 J/m² for this one", "K₂Te ends, before relaxing and in one cell of its face, in K₂Te, K₂Te at 2.9 Å", "Sc₂Te₃ ends, before relaxing and in one cell of its face, in ScTe₂, Sc₂Te₂ at 2.1 Å"], "other_endings": [], "bonding": "shortest distance across 2.83 Å (Sc–Te, the film's atom first); contacts within 1.17 times their covalent radii and 0.7 Å of both atoms' shortest: Sc–Te 1.1 per nm² at 2.83 Å, Te–K 8.6 per nm² at 3.50–3.52 Å", "structure": {"cell_A": [[0.0, 8.131, 0.0], [-11.499, 0.0, 0.0], [0.0, 0.0, 56.0]], "symbols": "K K Te K K Te K K Te K K Te K K Te K K Te K K Te K K Te K K Te K K Te K K Te K K Te K K Te K K Te Te Te Sc Sc Te Te Sc Sc Te Te Te Te Sc Sc Te Te Sc Sc Te Te Te Te Sc Sc Te Te Sc Sc Te Te Te Te Sc Sc Te Te Sc Sc Te Te Te Te Sc Sc Te Te Sc Sc Te Te Te Te Sc Sc Te Te Sc Sc Te Te Te Te Sc Sc Te Te Sc Sc Te Te Te Te Sc Sc Te Te Sc Sc Te Te", "substrate_atoms": 42, "positions_from_the_learned_potential_A": [[-2.88, 1.87, 6.56], [-2.88, 6.26, 6.55], [-5.76, 8.13, 6.62], [-5.75, 6.09, 9.39], [-5.75, 2.04, 9.39], [-2.88, 4.07, 9.29], [-2.87, 2.03, 12.22], [-2.87, 6.1, 12.22], [-5.75, 0.0, 12.22], [-5.75, 6.1, 15.09], [-5.75, 2.03, 15.09], [-2.87, 4.07, 15.09], [-2.87, 2.03, 17.96], [-2.87, 6.1, 17.96], [-5.75, 0.0, 17.96], [-5.75, 6.02, 20.75], [-5.74, 2.08, 20.76], [-2.82, 4.05, 20.83], [-2.98, 1.93, 23.71], [-2.98, 6.17, 23.71], [-5.74, 8.11, 23.36], [-8.63, 1.87, 6.56], [-8.63, 6.26, 6.55], [-0.01, 8.13, 6.62], [-0.0, 6.09, 9.39], [-0.0, 2.04, 9.39], [-8.63, 4.07, 9.29], [-8.62, 2.03, 12.22], [-8.62, 6.1, 12.22], [0.0, 0.0, 12.22], [0.0, 6.1, 15.09], [0.0, 2.03, 15.09], [-8.62, 4.07, 15.09], [-8.62, 2.03, 17.96], [-8.62, 6.1, 17.96], [0.0, 0.0, 17.96], [-11.5, 6.06, 20.85], [-11.49, 2.05, 20.86], [-8.67, 4.06, 20.83], [-8.5, 1.92, 23.71], [-8.5, 6.17, 23.71], [-11.49, 8.11, 23.7], [-11.35, 6.08, 49.44], [-5.87, 6.07, 49.45], [-8.61, 6.08, 48.89], [-5.74, 4.04, 47.38], [-8.6, 3.91, 47.16], [-8.62, 0.11, 47.16], [-5.73, 8.11, 47.37], [-8.61, 6.08, 45.16], [-5.72, 6.08, 45.23], [-11.49, 6.07, 45.23], [-8.64, 8.12, 43.15], [-8.58, 4.03, 43.14], [-5.73, 8.11, 43.12], [-8.61, 6.08, 41.08], [-11.48, 6.12, 41.07], [-5.73, 6.04, 41.07], [-8.61, 2.01, 41.05], [-5.73, 8.11, 39.02], [-8.59, 4.05, 38.99], [-8.63, 8.1, 38.99], [-5.76, 6.06, 36.91], [-11.46, 6.08, 36.91], [-2.86, 6.08, 36.88], [-11.48, 4.04, 34.85], [-8.6, 8.07, 34.83], [-8.61, 4.08, 34.83], [-11.48, 8.11, 34.81], [-8.61, 2.01, 32.78], [-11.46, 6.07, 32.75], [-5.76, 6.08, 32.75], [-8.64, 4.04, 30.69], [-8.6, 8.09, 30.7], [-11.49, 8.11, 30.66], [-8.63, 1.99, 28.61], [-5.74, 6.2, 28.76], [-11.48, 6.01, 28.55], [-8.64, 6.1, 28.6], [-5.74, 4.05, 27.04], [-8.59, 8.1, 26.61], [-8.48, 4.04, 26.46], [-5.6, 2.01, 49.44], [-0.12, 2.01, 49.45], [-2.86, 2.01, 48.89], [-11.49, 8.11, 47.38], [-2.85, 7.98, 47.16], [-2.87, 4.18, 47.16], [-11.48, 4.04, 47.37], [-2.86, 2.01, 45.16], [-11.47, 2.01, 45.23], [-5.74, 2.01, 45.23], [-2.89, 4.05, 43.15], [-2.83, 8.1, 43.14], [-11.48, 4.04, 43.12], [-2.86, 2.01, 41.08], [-5.73, 2.05, 41.07], [-11.48, 1.97, 41.07], [-2.86, 6.07, 41.05], [-11.48, 4.04, 39.02], [-2.84, 8.12, 38.99], [-2.88, 4.04, 38.99], [-0.01, 2.0, 36.91], [-5.71, 2.02, 36.91], [-8.61, 2.01, 36.88], [-5.73, 8.1, 34.85], [-2.85, 4.0, 34.83], [-2.86, 0.02, 34.83], [-5.73, 4.04, 34.81], [-2.86, 6.08, 32.78], [-5.71, 2.0, 32.75], [-0.01, 2.02, 32.75], [-2.86, 8.13, 30.71], [-2.82, 4.04, 30.69], [-5.73, 4.04, 30.75], [-2.83, 6.11, 28.61], [-11.49, 2.08, 28.55], [-5.73, 1.9, 28.75], [-2.83, 1.99, 28.6], [-11.49, 8.12, 26.56], [-2.99, 4.05, 26.46], [-2.89, 8.12, 26.61]], "relaxed_positions_A": [[-2.88, 1.87, 6.56], [-2.88, 6.26, 6.55], [-5.76, 8.13, 6.62], [-5.75, 6.09, 9.39], [-5.75, 2.04, 9.39], [-2.88, 4.07, 9.29], [-2.87, 2.03, 12.22], [-2.87, 6.1, 12.22], [-5.75, 0.0, 12.22], [-5.75, 6.1, 15.09], [-5.75, 2.03, 15.09], [-2.87, 4.07, 15.09], [-2.87, 2.03, 17.96], [-2.87, 6.1, 17.96], [-5.75, 0.0, 17.96], [-5.75, 6.04, 20.74], [-5.74, 2.08, 20.75], [-2.83, 4.06, 20.87], [-2.97, 1.94, 23.7], [-2.97, 6.16, 23.7], [-5.74, 8.12, 23.42], [-8.63, 1.87, 6.56], [-8.63, 6.26, 6.55], [-0.01, 8.13, 6.62], [-0.0, 6.09, 9.39], [-0.0, 2.04, 9.39], [-8.63, 4.07, 9.29], [-8.62, 2.03, 12.22], [-8.62, 6.1, 12.22], [0.0, 0.0, 12.22], [0.0, 6.1, 15.09], [0.0, 2.03, 15.09], [-8.62, 4.07, 15.09], [-8.62, 2.03, 17.96], [-8.62, 6.1, 17.96], [0.0, 0.0, 17.96], [-11.5, 6.07, 20.82], [-11.49, 2.04, 20.83], [-8.66, 4.06, 20.87], [-8.52, 1.94, 23.7], [-8.52, 6.16, 23.7], [-11.49, 8.12, 23.73], [-11.35, 6.08, 49.47], [-5.87, 6.08, 49.48], [-8.61, 6.08, 48.92], [-5.74, 4.05, 47.41], [-8.61, 3.91, 47.19], [-8.62, 0.12, 47.19], [-5.74, 8.11, 47.4], [-8.61, 6.08, 45.19], [-5.73, 6.08, 45.26], [-11.49, 6.08, 45.26], [-8.64, 8.12, 43.18], [-8.58, 4.04, 43.18], [-5.74, 8.11, 43.15], [-8.61, 6.08, 41.11], [-11.49, 6.12, 41.1], [-5.73, 6.04, 41.1], [-8.61, 2.01, 41.08], [-5.74, 8.11, 39.05], [-8.59, 4.05, 39.02], [-8.63, 8.11, 39.02], [-5.76, 6.07, 36.94], [-11.46, 6.09, 36.94], [-2.86, 6.08, 36.91], [-11.48, 4.04, 34.88], [-8.61, 8.07, 34.86], [-8.61, 4.09, 34.86], [-11.49, 8.11, 34.85], [-8.61, 2.02, 32.81], [-11.46, 6.07, 32.78], [-5.76, 6.09, 32.78], [-8.64, 4.05, 30.71], [-8.61, 8.1, 30.71], [-11.49, 8.11, 30.67], [-8.64, 2.0, 28.62], [-5.74, 6.19, 28.76], [-11.48, 6.01, 28.56], [-8.64, 6.1, 28.6], [-5.74, 4.05, 27.01], [-8.59, 8.11, 26.62], [-8.49, 4.05, 26.49], [-5.6, 2.01, 49.47], [-0.12, 2.01, 49.48], [-2.86, 2.02, 48.92], [-11.49, 8.11, 47.41], [-2.86, 7.98, 47.19], [-2.87, 4.18, 47.19], [-11.49, 4.05, 47.4], [-2.86, 2.02, 45.19], [-11.48, 2.02, 45.26], [-5.75, 2.01, 45.26], [-2.89, 4.05, 43.18], [-2.83, 8.1, 43.18], [-11.49, 4.05, 43.15], [-2.86, 2.02, 41.11], [-5.74, 2.06, 41.1], [-11.48, 1.97, 41.1], [-2.86, 6.08, 41.08], [-11.49, 4.05, 39.05], [-2.84, 8.12, 39.02], [-2.88, 4.04, 39.02], [-0.01, 2.0, 36.94], [-5.71, 2.02, 36.94], [-8.61, 2.01, 36.91], [-5.74, 8.11, 34.88], [-2.86, 4.01, 34.86], [-2.86, 0.02, 34.86], [-5.74, 4.05, 34.85], [-2.86, 6.08, 32.81], [-5.71, 2.01, 32.78], [-0.01, 2.02, 32.78], [-2.86, 8.12, 30.71], [-2.83, 4.05, 30.71], [-5.74, 4.04, 30.75], [-2.83, 6.1, 28.62], [-11.49, 2.08, 28.57], [-5.73, 1.91, 28.76], [-2.84, 2.0, 28.6], [-11.49, 8.11, 26.56], [-2.99, 4.05, 26.49], [-2.88, 8.12, 26.62]], "largest_force_eV_per_A": 0.05}, "notes_on_the_results": {"warnings": ["r²SCAN all but closes Sc₂Te₃'s gap, so its edges are less sure."]}, "run_times": ["structure search with the learned potential PET-MAD and D3 (122 atoms): 146 s on 16 vCPUs (AMD EPYC).", "r²SCAN+rVV10 potentials and edges of a bulk crystal in our DFT code, 2 runs (3 to 20 atoms): 7 to 26 s each on 16 vCPUs (AMD EPYC, Intel Xeon).", "HSE06 band edges of a bulk crystal in our DFT code (3 atoms): 6 s on 16 vCPUs (AMD EPYC).", "HSE06 band edges of a bulk crystal in our DFT code (20 atoms): 36 s on 60 vCPUs (AMD EPYC).", "r²SCAN+rVV10 relaxation of a slab in our DFT code, 3 runs (42 to 122 atoms): 30 to 313 s each on 16 vCPUs (Intel Xeon).", "r²SCAN+rVV10 single point of a slab in our DFT code, 3 runs (42 to 122 atoms): 51 to 353 s each on 16 vCPUs (Intel Xeon)."]}